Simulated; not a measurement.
{"material": "Pbcn W₂C(010) on P2₁ Te₂O₅(001)", "family": "metals on semiconductors and insulators", "design": {"substrate": "Te2O5", "film": "W2C", "fit": 1}, "method": "One abrupt interface between two stoichiometric slabs in vacuum, at 0 K, with the film strained to the substrate. Indices are on the axes of each space group's standard setting. Each crystal was relaxed beforehand in r²SCAN+rVV10 in VASP. The learned potential PET-MAD ranked its faces and endings, and with D3 chose the arrangement, and but for magnetic metals and some other magnets set the film's thinning and inner displacements and each slab's far face, which DFT holds as they are. r²SCAN+rVV10 in our DFT code (PAW, 480 eV, dipole correction) relaxed up to 6 Å on each side of the interface, and the same atoms of each slab alone, for up to three pairs of endings. The values are those of the pair with the highest work of separation less the cost of its two cuts, which is the potential's less what the bare slabs gain in DFT. Band edges are those of the unstrained bulk crystals in HSE06, plus any spin–orbit shift from r²SCAN in VASP, lined up by the atoms' potentials in each slab's middle, and followed to the interface along any field there.", "check_against_measurements": {"summary": "The barriers were compared with published measurements on 249 pairs, whatever face was measured and with a pair's two barriers related by its measured gap, and were 0.45 eV off for electrons and 0.53 for holes (root mean square), with the largest misses on wide gaps. Their differences between two substrates under one metal beat predicting none, though for electrons only narrowly without the gaps of over 5 eV, but those between two metals on one substrate didn't: they were 0.44 eV off against 0.38, though 70% of those measured at 0.2 eV or more had the right sign. The works were compared with those of 62 pairs, mostly from liquid drops on ceramics or glass and then raised by 28% (the median by which the solid metals' calculated surface energies exceed their liquids' measured surface tensions), and were 0.76 J/m² too high on average, most of all on nitrides, SiC and diamond, and their differences were worse than predicting none (1.04 against 0.54 J/m²). The dipole is unchecked. Where two metals' barriers were calculated to differ by 0.65 eV or more, the measured difference was typically a third of that, so a ranking of metals is the calculation's, and may not hold in real contacts. The 25 electron barriers that were calculated at 0.6 eV or less, with 1.5 eV or more for holes, were 0.5 eV too low on average. About a fifth of the library was added after this comparison: most of its magnets, ordered alloys and semimetals, every crystal of over 24 atoms, and those with Pr, Nd or a noble gas. Eleven electron barriers with those metals, seven of them Cr's, were then 0.77 eV off, or 0.43 without Cr on BN, which was 2.2 eV too low. Three more were stopped unfinished.", "properties": {"electron barrier": {"bar": "missed, with an error in a change of substrate of 0.63 eV, against a bar of 0.40 and 1.31 for predicting no change", "least_change_taken_as_resolved": "0.65 eV"}, "hole barrier": {"bar": "missed, with an error in a change of substrate of 0.80 eV, against a bar of 0.40 and 1.71 for predicting no change", "least_change_taken_as_resolved": "0.8 eV"}}, "failed": {"a barrier's change between two metals on one substrate": "an error of 0.44 eV, against a bar of 0.40 and 0.38 for predicting no change", "work of separation": "an error in a change of 1.04 J/m², against a bar of 0.45 and 0.54 for predicting no change"}}, "known_limit": "Against measurements of liquid metals on crystals with a gap, this method's works of separation did worse than predicting no change. They are those of ideal, clean faces, and can be many times the measured ones, above all on diamond, SiC and nitrides.", "warnings": ["Nothing tests how far the two crystals would react in time, or whether this interface could be grown. Other faces, endings or oxygen contents can give very different values."], "caution": "Some of these results are doubtful; see the notes after them.", "substrate": {"formula": "Te2O5", "space_group": "P2_1", "lattice_lengths_A": [5.371, 4.681, 7.903], "face": "(001)", "cells_in_the_ending": 1, "outer_planes_before_relaxing": "O, Te at 0.8 Å, O₂ at 2.1 Å, O₂ at 3.0 Å (the cut goes through a plane of O₂, and leaves it partly filled, with O)", "on_the_relaxed_bare_face": "each element's outermost atom lies at a depth of 0.0 Å for O and 0.8 Å for Te", "hse06_gap_eV": 3.33, "r2scan_rvv10_gap_without_spin_orbit_coupling_eV": 2.56, "spin_orbit_coupling_included": true, "bare_ionisation_energy_eV": 8.28, "bare_electron_affinity_eV": 4.94}, "film": {"formula": "W2C", "space_group": "Pbcn", "lattice_lengths_A": [4.705, 6.063, 5.194], "face": "(010)", "cells_in_the_ending": 1, "outer_planes_before_relaxing": "W₂C, W₂C at 1.5 Å", "on_the_relaxed_bare_face": "each element's outermost atom lies at a depth of 0.0 Å for C and 0.3 Å for W", "note": "The lattice lengths are the unstrained crystal's, and the bare levels the strained film's.", "bare_work_function_eV": 4.41}, "fit": "1 cell of W₂C(010) on 1 of Te₂O₅(001), with [100] along [010], in 25.1 Å² and 66 atoms; the film is strained by +3.4% and −0.5% in the plane and −1.2% along its normal", "values": {"electron_barrier_eV": 1.04, "hole_barrier_eV": 2.29, "work_of_separation_J_per_m2": 3.62, "shortest_distance_across_A": 1.96, "interface_dipole_eV": -1.57}, "standard_errors": {}, "definitions": {"electron_barrier_eV": "The substrate's conduction edge less the Fermi level.", "hole_barrier_eV": "The Fermi level less the substrate's valence edge.", "work_of_separation_J_per_m2": "The energy to part the interface into two relaxed slabs, with the film still strained.", "shortest_distance_across_A": "The shortest distance between an atom of the substrate and one of the film.", "interface_dipole_eV": "How far joining raises the film's levels against the substrate's, from where a common vacuum level puts them."}, "search": ["the learned potential PET-MAD, with D3's dispersion, relaxed 32 placings of 2 pairs of endings, and has a work of separation of 2.40 J/m² for this one", "Te₂O₅ ends, before relaxing and in one cell of its face, in O, Te at 0.8 Å, O₂ at 2.1 Å, O₂ at 3.0 Å (the cut goes through a plane of O₂, and leaves it partly filled, with O)", "W₂C ends, before relaxing and in one cell of its face, in W₂C, W₂C at 1.5 Å"], "other_endings": ["in the same DFT with W₂C ending in W₂C, W₂C at 1.6 Å, which ranks 0.90 J/m² behind: electron barrier 0.72 eV, hole barrier 2.61 eV, dipole −0.93 eV and work of separation 2.77 J/m², with a bare work function of 4.73 eV for W₂C and W–O nearest across (its joined cell's furthest atom, of O, moved 2.79 Å; less sure, for a rearranged joined cell and the start of a reaction or of mixing)"], "bonding": "shortest distance across 1.96 Å (W–O, the film's atom first); contacts within 1.17 times their covalent radii and 0.7 Å of both atoms' shortest: W–O 11.9 per nm² at 1.96–2.09 Å", "structure": {"cell_A": [[4.681, 0.0, 0.0], [0.0, 5.371, 0.0], [0.0, 0.0, 50.4]], "symbols": "O Te O O O O Te Te O O O O Te O O Te O O O O Te Te O O O O Te O O Te O O O O Te Te O O O O Te O W W C C W W W W C C W W W W C C W W W W C C W W", "substrate_atoms": 42, "positions_from_the_learned_potential_A": [[1.76, 0.84, 7.68], [0.27, 1.3, 8.56], [0.95, 2.68, 9.79], [0.42, 5.3, 9.94], [3.0, 1.24, 10.76], [3.07, 3.91, 10.8], [1.83, 2.62, 11.47], [4.15, 5.28, 11.62], [0.73, 3.98, 12.29], [0.68, 1.3, 12.32], [2.79, 2.54, 13.13], [3.33, 5.24, 13.31], [2.35, 1.25, 14.49], [3.99, 1.57, 15.33], [1.65, 2.97, 15.43], [0.01, 3.29, 16.26], [0.98, 4.67, 17.44], [0.44, 2.01, 17.63], [3.06, 3.3, 18.43], [3.05, 0.62, 18.47], [1.84, 4.66, 19.1], [4.18, 1.94, 19.29], [0.71, 0.62, 19.92], [0.72, 3.31, 19.96], [2.78, 4.59, 20.76], [3.33, 1.94, 20.94], [2.35, 3.32, 22.12], [3.99, 3.63, 22.96], [1.65, 5.04, 23.05], [0.01, 5.35, 23.89], [0.87, 1.41, 25.14], [0.46, 4.13, 25.33], [3.08, 0.14, 26.18], [2.93, 2.82, 26.13], [1.79, 1.45, 26.78], [4.14, 4.06, 26.98], [0.6, 2.68, 27.69], [0.77, 5.37, 27.76], [2.69, 1.4, 28.58], [3.25, 4.05, 28.81], [2.05, 5.3, 29.61], [3.49, 0.54, 30.96], [0.11, 2.22, 42.41], [2.35, 4.38, 42.41], [3.57, 0.61, 42.72], [3.57, 3.3, 41.19], [2.29, 1.55, 41.22], [0.17, 5.05, 41.22], [2.45, 4.19, 39.62], [0.01, 2.41, 39.61], [1.23, 0.61, 39.64], [1.23, 3.3, 38.17], [0.02, 5.07, 38.18], [2.44, 1.52, 38.18], [0.1, 2.39, 36.64], [2.37, 4.21, 36.64], [3.57, 0.61, 36.65], [3.57, 3.29, 35.2], [2.35, 1.5, 35.19], [0.11, 5.1, 35.19], [2.47, 4.22, 33.68], [4.66, 2.38, 33.65], [1.22, 0.61, 33.57], [1.24, 3.31, 32.11], [4.65, 4.89, 32.35], [2.47, 1.72, 32.36]], "relaxed_positions_A": [[1.76, 0.84, 7.68], [0.27, 1.3, 8.56], [0.95, 2.68, 9.79], [0.42, 5.3, 9.94], [3.0, 1.24, 10.76], [3.07, 3.91, 10.8], [1.83, 2.62, 11.47], [4.15, 5.28, 11.62], [0.73, 3.98, 12.29], [0.68, 1.3, 12.32], [2.79, 2.54, 13.13], [3.33, 5.24, 13.31], [2.35, 1.25, 14.49], [3.99, 1.57, 15.33], [1.65, 2.97, 15.43], [0.01, 3.29, 16.26], [0.98, 4.67, 17.44], [0.44, 2.01, 17.63], [3.06, 3.3, 18.43], [3.05, 0.62, 18.47], [1.84, 4.66, 19.1], [4.18, 1.94, 19.29], [0.71, 0.62, 19.92], [0.72, 3.31, 19.96], [2.78, 4.59, 20.76], [3.33, 1.94, 20.94], [2.35, 3.32, 22.12], [3.99, 3.63, 22.96], [1.65, 5.04, 23.05], [0.01, 5.35, 23.89], [1.03, 1.46, 24.92], [0.5, 4.23, 25.39], [3.3, 0.33, 25.95], [2.97, 2.99, 25.86], [1.97, 1.53, 26.51], [4.11, 4.09, 26.98], [0.65, 2.57, 27.43], [1.27, 5.39, 27.67], [2.89, 1.77, 28.3], [2.84, 5.17, 30.3], [1.61, 6.36, 29.49], [2.64, 2.18, 30.95], [-1.0, 3.46, 42.32], [1.24, 5.62, 42.31], [2.47, 1.85, 42.63], [2.47, 4.54, 41.1], [1.19, 2.79, 41.13], [-0.94, 6.29, 41.13], [1.34, 5.43, 39.52], [-1.09, 3.65, 39.52], [0.13, 1.85, 39.54], [0.13, 4.54, 38.08], [-1.08, 6.31, 38.09], [1.34, 2.76, 38.09], [-1.02, 3.62, 36.56], [1.27, 5.45, 36.55], [2.47, 1.84, 36.53], [2.46, 4.55, 35.1], [1.24, 2.72, 35.07], [-0.99, 6.36, 35.03], [1.34, 5.45, 33.55], [3.62, 3.66, 33.62], [0.1, 1.85, 33.39], [0.17, 4.49, 32.05], [3.54, 6.02, 32.06], [1.43, 2.95, 32.28]], "largest_force_eV_per_A": 0.075}, "notes_on_the_results": {"warnings": ["Te₂O₅'s bare levels, and so the dipole, are those of its partly filled plane, and may be far from a real surface's. So may the line-up, where the crystals hardly bond.", "The joined cell has rearranged, moving an atom of O in Te₂O₅ by 2.3 Å, and another search could end elsewhere.", "The crystals have begun to react or mix, and the values include that. These atoms have lost at least half of their shortest bonds to their own crystal, and are bonded to the other: 1 O of Te₂O₅ (from Te to W)."]}, "run_times": ["structure search with the learned potential PET-MAD and D3 (66 atoms): 207 s on 16 vCPUs (AMD EPYC).", "r²SCAN+rVV10 potentials and edges of a bulk crystal in our DFT code (14 atoms): 13 s on 16 vCPUs (AMD EPYC).", "HSE06 band edges of a bulk crystal in our DFT code (14 atoms): 17 s on 16 vCPUs (AMD EPYC).", "r²SCAN+rVV10 relaxation of a slab in our DFT code, 6 runs (24 to 66 atoms): 54 to 497 s each on 16 vCPUs (Intel Xeon).", "r²SCAN+rVV10 single point of a slab in our DFT code, 5 runs (24 to 66 atoms): 28 to 143 s each on 16 vCPUs (Intel Xeon)."]}